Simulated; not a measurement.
{"material": "amorphous Si₈₂Y₁₃Sc₅ oxynitride with 38% N", "family": "silicate, aluminate and oxynitride glasses", "design": {"Al": 0, "Mg": 0, "Sr": 0, "La": 0, "Y": 13, "Sc": 5, "Ta": 0, "Ti": 0, "nitrogen": 38}, "nominal_atomic_percent": {"Si": 31.48, "Y": 4.99, "Sc": 1.92, "O": 38.2, "N": 23.41}, "method": "One small cell of this glass, which a learned potential quenched from the melt. r²SCAN in the DFT code relaxed the atoms without spin, in a cell whose volume the potential had set, and HSE06 was run on the result. A gap lies between a cell's highest filled and lowest empty levels at Γ, so tail and defect states count. The formation energy is from the elements' crystals and O₂ and N₂ molecules, with no correction. The quench is many orders of magnitude faster than any real melt's, and the glass has no hydrogen or pores, so a deposited film may be denser or lighter. This composition may crystallise, unmix or lose nitrogen when it is really melted.", "check_against_measurements": "None of these values has been checked against measurements.", "atoms_in_the_cell": {"N": 18, "O": 30, "Sc": 2, "Si": 24, "Y": 4}, "shows_crystalline_order": false, "formation_energy_ev_per_atom": -2.28, "r2scan_gap_ev": 3.652, "hse06_gap_ev": 4.614, "relaxation": {"converged": true, "steps": 9, "energy_change_ev": -0.138, "largest_force_left_ev_per_angstrom": 0.019}, "structure_from_the_learned_potential": {"cubic_cell_side_angstrom": 9.989, "positions_angstrom": {"N": [[7.103, 0.175, 7.462], [3.895, 2.409, 5.292], [5.575, 3.098, 3.303], [5.67, 7.786, 3.866], [2.113, 0.954, 6.864], [0.491, 3.797, 9.656], [0.1, 0.277, 2.891], [8.118, 1.691, 3.385], [4.64, 9.65, 5.952], [5.359, 5.507, 1.761], [0.661, 3.592, 6.956], [1.704, 5.886, 8.466], [0.967, 2.412, 4.515], [5.162, 8.495, 8.529], [9.437, 1.097, 5.896], [6.192, 7.307, 6.675], [2.994, 9.924, 9.231], [7.196, 6.983, 9.44]], "O": [[9.227, 6.952, 2.488], [3.036, 5.122, 6.097], [5.086, 0.665, 0.334], [1.519, 5.777, 1.358], [5.808, 5.303, 4.674], [9.678, 6.86, 0.026], [8.062, 6.618, 4.787], [7.651, 9.711, 1.304], [4.547, 8.164, 1.05], [0.67, 8.892, 8.684], [5.042, 5.587, 8.8], [3.332, 1.673, 2.626], [0.285, 5.126, 4.066], [9.435, 7.02, 7.485], [8.437, 2.398, 7.985], [3.259, 4.372, 0.399], [4.701, 1.762, 7.689], [3.053, 3.572, 8.082], [8.455, 4.889, 8.362], [5.543, 3.256, 9.893], [2.094, 8.165, 6.988], [2.822, 4.136, 3.443], [7.745, 4.843, 2.958], [8.974, 1.78, 0.772], [0.494, 3.415, 2.213], [1.586, 8.162, 1.738], [6.923, 2.263, 5.659], [1.683, 1.625, 0.641], [5.787, 0.502, 3.75], [3.413, 9.042, 3.502]], "Sc": [[2.09, 0.184, 2.187], [3.573, 2.033, 9.493]], "Si": [[3.842, 1.159, 6.399], [4.394, 9.254, 9.809], [6.437, 6.832, 5.056], [3.856, 2.771, 3.652], [2.082, 4.624, 7.271], [1.997, 9.574, 7.948], [4.912, 4.703, 0.279], [4.846, 9.254, 4.272], [1.204, 3.818, 3.607], [0.974, 7.404, 7.93], [7.955, 1.367, 6.678], [5.847, 9.074, 7.067], [1.771, 4.958, 9.922], [8.619, 6.461, 8.803], [0.478, 7.066, 1.401], [0.439, 2.596, 0.844], [6.099, 4.686, 3.087], [6.57, 1.893, 4.04], [8.869, 5.818, 3.641], [8.666, 0.715, 2.062], [0.922, 2.037, 6.191], [9.632, 1.32, 4.176], [9.51, 3.677, 8.226], [5.895, 6.973, 8.39]], "Y": [[6.907, 1.399, 9.534], [4.796, 3.941, 6.645], [3.527, 7.002, 2.561], [6.766, 7.708, 1.572]]}}, "structure_relaxed_by_dft": {"cubic_cell_side_angstrom": 9.989, "positions_angstrom": {"N": [[7.11, 0.179, 7.481], [3.883, 2.376, 5.281], [5.56, 3.1, 3.311], [5.688, 7.817, 3.881], [2.116, 0.956, 6.893], [0.484, 3.777, 9.653], [0.121, 0.328, 2.859], [8.11, 1.684, 3.395], [4.652, 9.655, 5.96], [5.362, 5.501, 1.764], [0.67, 3.604, 6.943], [1.695, 5.879, 8.458], [0.999, 2.405, 4.515], [5.183, 8.5, 8.542], [9.437, 1.117, 5.886], [6.208, 7.318, 6.677], [2.999, 9.912, 9.263], [7.207, 6.976, 9.429]], "O": [[9.229, 6.916, 2.472], [3.022, 5.136, 6.087], [5.1, 0.648, 0.35], [1.519, 5.765, 1.342], [5.815, 5.32, 4.669], [9.71, 6.891, 0.0], [8.072, 6.621, 4.779], [7.642, 9.716, 1.311], [4.567, 8.144, 1.048], [0.67, 8.908, 8.716], [5.029, 5.611, 8.823], [3.307, 1.671, 2.606], [0.294, 5.112, 4.075], [9.45, 7.053, 7.473], [8.426, 2.418, 7.973], [3.256, 4.37, 0.397], [4.686, 1.745, 7.698], [3.05, 3.577, 8.069], [8.483, 4.913, 8.355], [5.527, 3.255, 9.884], [2.127, 8.164, 7.042], [2.826, 4.127, 3.436], [7.745, 4.831, 2.962], [8.942, 1.796, 0.772], [0.472, 3.41, 2.225], [1.586, 8.145, 1.763], [6.906, 2.23, 5.659], [1.646, 1.605, 0.623], [5.761, 0.516, 3.737], [3.411, 9.053, 3.506]], "Sc": [[2.088, 0.181, 2.135], [3.577, 2.008, 9.485]], "Si": [[3.832, 1.145, 6.408], [4.404, 9.25, 9.812], [6.444, 6.839, 5.058], [3.839, 2.747, 3.642], [2.088, 4.628, 7.27], [1.99, 9.575, 7.972], [4.902, 4.701, 0.274], [4.843, 9.268, 4.28], [1.214, 3.805, 3.602], [0.974, 7.427, 7.956], [7.956, 1.37, 6.677], [5.848, 9.084, 7.076], [1.764, 4.942, 9.903], [8.64, 6.489, 8.789], [0.487, 7.045, 1.399], [0.416, 2.587, 0.849], [6.097, 4.68, 3.094], [6.559, 1.891, 4.045], [8.875, 5.8, 3.647], [8.662, 0.725, 2.063], [0.932, 2.036, 6.194], [9.645, 1.348, 4.168], [9.518, 3.687, 8.202], [5.893, 6.971, 8.383]], "Y": [[6.907, 1.369, 9.521], [4.76, 3.916, 6.639], [3.53, 7.023, 2.604], [6.757, 7.707, 1.548]]}}, "run_times": ["a learned potential's quench at 7 K/ps in LAMMPS, 4 melts to a run, 4 runs (399 to 401 atoms): 3,605 to 3,892 s each on 4 vCPUs (AMD EPYC).", "a learned potential's quench of 6 small cells in LAMMPS (81 atoms): 374 s on 4 vCPUs (AMD EPYC).", "r²SCAN relaxation, 6 runs (78 to 83 atoms): 35 to 63 s each on 16 vCPUs (Intel Xeon).", "r²SCAN single point, 6 runs (78 to 83 atoms): 6 to 14 s each on 16 vCPUs (Intel Xeon).", "HSE06 single point, 6 runs (78 to 83 atoms): 16 to 26 s each on 16 vCPUs (Intel Xeon)."]}